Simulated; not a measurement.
{"property": "energy of slip along a plane", "host": "Al3Sc", "host_structure": "L1₂", "slip": "slip by 1/2[1 -1 0] on (1 1 1)", "condition": "+3% of normal strain", "series": ["The slip by 1/2[1 -1 0] on (1 1 1) in L1₂ Al3Sc, by normal strain"], "definition": "It's the generalised stacking-fault energy: the excess over the perfect crystal, for each unit of area, as the crystal above a plane slips on that below. Its highest value is the unstable fault energy, and isn't a dislocation's Peierls barrier. On the straight path the atoms and the cell relax only along the normal. On the free path they also relax sideways, at right angles to the vector. No atom relaxes along the vector, and the plane keeps its smallest cell, so a lower route may exist. Where the plane has unlike gaps between its layers of atoms, the curve is for one of them, which the structure shows. The strain lies along the normal, with the plane's lattice held. Every functional's energy is at r²SCAN's constant normal stress, and counts the work done against that, which is most of the strain's effect, so their agreement on it says little.", "method": "r²SCAN, with plane waves and PAW, in a leaning periodic cell of 36 atoms with no vacuum, and one slip plane in its 22 Å. The learned potential PET-MAD mapped 121 shifts, up to 1.0 Å to either side of the straight path, in the unstrained neutral crystal. Its lowest route gave the free path's starts. The plane waves faded out smoothly about a cutoff of 330 eV, with Gaussian smearing of 0.2 eV, and energies are taken to zero width. It was relaxed on 6×6×2 k-points, and its energy is on 10×10×2. The DFT code's search for lower electronic states ran on each final structure, on the coarser mesh, and included magnetic ones. PBEsol, RPBE and LDA repeated the highest points and the end as single points on r²SCAN's structures, at 300, 300 and 300 eV. The structures were scaled by 0.996 for PBEsol, 1.013 for RPBE and 0.987 for LDA, which brings the pure host to that functional's own volume. There is no spin–orbit coupling, and no vibration or temperature. Neighbours are listed out to 3.53 Å, or to 1.22 times the nearest one's distance if that is more.", "known_errors": "The energy of slip hasn't been checked against measurements. Cells half as long again moved six curves' tops by 0.3% on average. A search on a wider grid, with about four times the points, found no lower unbroken path for any of 20 curves drawn at random. The effect of strain or of carriers hasn't been checked against measurements.", "geometry_r2SCAN": {"vector_in_the_printed_cells_ang": [-1.445, 2.503, 0.0], "its_length_ang": 2.89, "gap_between_the_atomic_planes_ang": 2.43}, "straight_path": {"highest_energy_mJ_per_m2": {"r2SCAN": 840, "PBEsol": 759, "RPBE": 629, "LDA": 816}, "agreement": "The methods agree on the sign. They span 211, or 28% of their mean size.", "its_share_of_the_vector": 0.6, "steepest_slope_r2SCAN_GPa": 8.24, "curve_r2SCAN": {"share_of_the_vector": [0.1, 0.2, 0.3, 0.4, 0.5, 0.6, 0.7, 0.8, 0.9, 1.0], "energy_mJ_per_m2": [95.0, 314, 537, 696, 796, 840, 808, 679, 539, 480], "restoring_stress_GPa": [6.1, 8.21, 6.73, 4.44, 2.5, 0.31, -2.91, -5.26, -3.77, 0.0], "expansion_along_the_normal_ang": [0.04, 0.13, 0.24, 0.33, 0.39, 0.4, 0.37, 0.31, 0.26, 0.24], "shortest_distance_across_the_plane_ang": ["Al–Al 2.83", "Al–Al 2.79", "Al–Al 2.77", "Al–Al 2.77", "Al–Al 2.78", "Al–Al 2.78", "Al–Al 2.78", "Al–Al 2.80", "Al–Al 2.85", "Al–Al 2.87"]}, "at_the_highest_point_r2SCAN": {"on_the_coarser_mesh_mJ_per_m2": 810, "nearest_inequivalent_atoms": [{"element": "Al", "height_ang": -1.36, "neighbours_ang": "1 Al at 2.778, 4 Al at 2.890, 2 Sc at 2.890, 1 Al at 2.981, 1 Al at 2.991, 1 Sc at 3.014, 1 Al at 3.367", "bader_charge_e": -0.39}, {"element": "Al", "height_ang": 1.28, "neighbours_ang": "1 Al at 2.778, 4 Al at 2.891, 2 Sc at 2.892, 1 Al at 3.028, 1 Al at 3.034, 1 Sc at 3.058, 1 Al at 3.284", "bader_charge_e": -0.3}, {"element": "Al", "height_ang": 1.33, "neighbours_ang": "1 Al at 2.778, 4 Al at 2.890, 2 Sc at 2.890, 1 Al at 2.981, 1 Al at 2.991, 1 Sc at 3.014, 1 Al at 3.367", "bader_charge_e": -0.39}, {"element": "Sc", "height_ang": 1.39, "neighbours_ang": "6 Al at 2.891, 2 Al at 2.930, 1 Al at 2.938, 1 Al at 2.974, 1 Sc at 3.469", "bader_charge_e": 1.3}, {"element": "Al", "height_ang": 1.42, "neighbours_ang": "2 Sc at 2.890, 4 Al at 2.892, 2 Al at 2.909, 1 Sc at 2.940, 1 Sc at 2.974, 1 Al at 3.512", "bader_charge_e": -0.58}, {"element": "Al", "height_ang": 3.8, "neighbours_ang": "4 Al at 2.890, 2 Sc at 2.890, 1 Al at 2.910, 1 Sc at 2.932, 1 Sc at 2.962, 1 Al at 2.964, 1 Al at 2.970, 1 Al at 3.028", "bader_charge_e": -0.44}], "cell_ang": [[5.779, 0.0, 0.0], [2.89, 5.005, 0.0], [-0.867, 1.502, 22.275]], "atoms_ang": ["Al 4.335 4.171 1.052", "Al 5.779 1.668 1.051", "Al 7.224 4.171 1.052", "Sc 2.890 1.668 1.037", "Al 4.335 0.834 3.478", "Al 2.890 3.337 3.480", "Al 1.445 0.834 3.486", "Sc 5.779 3.337 3.488", "Al 1.445 2.503 5.927", "Al 5.779 5.005 5.935", "Al 4.335 2.503 5.939", "Sc 2.890 5.005 5.899", "Al 4.335 4.171 8.319", "Al 5.779 1.668 8.410", "Al 7.224 4.171 8.462", "Sc 2.890 1.668 8.346", "Al 3.468 2.336 11.186", "Al 2.023 4.838 11.096", "Al 0.578 2.336 11.043", "Sc 4.913 4.838 11.159", "Al 6.357 4.004 13.578", "Al 2.023 1.502 13.570", "Al 3.468 4.004 13.566", "Sc 4.913 1.502 13.606", "Al 3.468 5.673 16.027", "Al 4.913 3.170 16.025", "Al 6.357 5.673 16.020", "Sc 2.023 3.170 16.017", "Al 3.468 2.336 18.454", "Al 2.023 4.838 18.454", "Al 0.578 2.336 18.453", "Sc 4.913 4.838 18.468", "Al 6.357 4.004 20.890", "Al 2.023 1.502 20.890", "Al 3.468 4.004 20.890", "Sc 4.913 1.502 20.890"]}}, "free_path": {"highest_energy_mJ_per_m2": {"r2SCAN": 614, "PBEsol": 554, "RPBE": 464, "LDA": 604}, "its_share_of_the_vector": 0.76, "curve_r2SCAN": {"share_of_the_vector": [0.1, 0.2, 0.3, 0.4, 0.5, 0.6, 0.7, 0.76, 0.8, 0.9, 1.0], "energy_mJ_per_m2": [93.1, 297, 473, 490, 448, 495, 589, 614, 601, 522, 476], "restoring_stress_GPa": [5.88, 7.29, 3.67, -1.61, -0.24, 3.04, 2.43, 0.07, -1.63, -2.71, 0.0], "expansion_along_the_normal_ang": [0.03, 0.12, 0.2, 0.24, 0.23, 0.23, 0.24, 0.25, 0.24, 0.23], "move_to_the_side_ang": [-0.03, -0.13, -0.38, -0.72, -0.87, -0.83, -0.67, -0.53, -0.4, -0.18, -0.11], "shortest_distance_across_the_plane_ang": ["Al–Al 2.84", "Al–Al 2.83", "Al–Al 2.87", "Al–Al 2.91", "Al–Al 2.86", "Al–Al 2.77", "Al–Al 2.77", "Al–Al 2.78", "Al–Al 2.80", "Al–Al 2.83", "Al–Al 2.83"]}, "at_the_highest_point_r2SCAN": {"on_the_coarser_mesh_mJ_per_m2": 562, "nearest_inequivalent_atoms": [{"element": "Sc", "height_ang": -1.3, "neighbours_ang": "1 Al at 2.862, 3 Al at 2.891, 4 Al at 2.896, 1 Al at 2.903, 1 Al at 2.994, 1 Sc at 3.148", "bader_charge_e": 1.27}, {"element": "Al", "height_ang": -1.14, "neighbours_ang": "1 Al at 2.840, 1 Al at 2.860, 2 Al at 2.890, 1 Sc at 2.891, 1 Sc at 2.898, 1 Al at 2.910, 1 Al at 2.940, 1 Al at 2.989, 1 Sc at 3.012, 1 Al at 3.028, 1 Al at 3.506", "bader_charge_e": -0.38}, {"element": "Al", "height_ang": -1.14, "neighbours_ang": "1 Al at 2.824, 1 Al at 2.840, 1 Al at 2.850, 2 Sc at 2.895, 1 Al at 2.910, 1 Al at 2.931, 1 Al at 2.940, 1 Sc at 2.992, 1 Al at 3.005, 1 Al at 3.010, 1 Al at 3.508", "bader_charge_e": -0.33}, {"element": "Al", "height_ang": -1.1, "neighbours_ang": "1 Al at 2.782, 1 Al at 2.850, 2 Al at 2.890, 1 Sc at 2.891, 1 Sc at 2.903, 1 Al at 2.931, 1 Sc at 2.994, 1 Al at 3.023, 1 Sc at 3.041, 1 Al at 3.057, 2 Al at 3.508", "bader_charge_e": -0.51}, {"element": "Al", "height_ang": 1.3, "neighbours_ang": "1 Al at 2.782, 1 Al at 2.850, 2 Al at 2.890, 1 Sc at 2.891, 1 Sc at 2.903, 1 Al at 2.931, 1 Sc at 2.994, 1 Al at 3.024, 1 Sc at 3.042, 1 Al at 3.057, 2 Al at 3.507", "bader_charge_e": -0.51}, {"element": "Al", "height_ang": 1.34, "neighbours_ang": "1 Al at 2.840, 1 Al at 2.860, 2 Al at 2.890, 1 Sc at 2.891, 1 Sc at 2.898, 1 Al at 2.910, 1 Al at 2.940, 1 Al at 2.988, 1 Sc at 3.011, 1 Al at 3.026, 1 Al at 3.508", "bader_charge_e": -0.38}], "cell_ang": [[5.779, 0.0, 0.0], [2.89, 5.005, 0.0], [-0.635, 2.169, 22.08]], "atoms_ang": ["Al 4.324 4.165 1.328", "Al 5.769 1.662 1.328", "Al 7.218 4.168 1.330", "Sc 2.879 1.662 1.308", "Al 4.324 0.828 3.756", "Al 2.882 3.333 3.753", "Al 1.443 0.833 3.754", "Sc 5.770 3.331 3.759", "Al 1.438 2.498 6.179", "Al 5.773 5.002 6.185", "Al 4.340 2.506 6.178", "Sc 2.880 4.999 6.204", "Al 4.363 4.187 8.732", "Al 5.817 1.690 8.693", "Al 7.212 4.164 8.686", "Sc 2.924 1.688 8.527", "Al 3.649 2.974 11.131", "Al 2.195 5.471 11.172", "Al 0.800 2.998 11.179", "Sc 5.087 5.473 11.336", "Al 6.574 4.663 13.684", "Al 2.238 2.160 13.679", "Al 3.671 4.655 13.684", "Sc 5.132 2.162 13.660", "Al 3.687 6.333 16.107", "Al 5.129 3.829 16.110", "Al 6.568 6.328 16.109", "Sc 2.241 3.830 16.105", "Al 3.688 2.997 18.535", "Al 2.242 5.499 18.535", "Al 0.793 2.994 18.533", "Sc 5.132 5.499 18.555", "Al 6.578 4.665 20.971", "Al 2.243 2.163 20.971", "Al 3.688 4.665 20.971", "Sc 5.133 2.163 20.972"]}}, "energy_at_the_straight_path's_end_mJ_per_m2": {"r2SCAN": 480, "PBEsol": 432, "RPBE": 349, "LDA": 481}, "perfect_crystal_r2SCAN": {"space_group": "Pm-3m (221)", "unstrained_cell_to_which_the_indices_refer": {"a_ang": 4.087, "b_ang": 4.087, "c_ang": 4.087, "alpha": 90.0, "beta": 90.0, "gamma": 90.0}, "bulk_modulus_at_fixed_shape_and_sites_GPa": 94, "stress_xx_yy_zz_GPa_tension_positive": [1.1, 1.1, 5.3], "atoms": [{"element": "Al", "neighbours_ang": "4 Al at 2.890, 2 Sc at 2.890, 4 Al at 2.948, 2 Sc at 2.948", "bader_charge_e": -0.43}, {"element": "Sc", "neighbours_ang": "6 Al at 2.890, 6 Al at 2.948", "bader_charge_e": 1.28}]}, "run_times": ["r²SCAN relaxation of the perfect crystal, in the DFT code (4 atoms): 14 s on 8 vCPUs (AMD EPYC).", "a search of paths of slip on the learned potential PET-MAD (24 atoms): 38 s on 16 vCPUs (AMD EPYC).", "r²SCAN single points of the perfect crystal, in the DFT code (36 atoms): 171 s on 8 vCPUs (Intel Xeon).", "r²SCAN relaxations and single points along a slip, in the DFT code, 22 runs (36 atoms): 92 to 609 s each on 16 vCPUs (AMD EPYC, Intel Xeon, Intel Xeon 6975P-C, Intel Xeon Platinum 8488C).", "PBEsol search for the perfect crystal's volume, in the DFT code (4 atoms): 5 s on 8 vCPUs (AMD EPYC).", "PBEsol single points on r²SCAN's structures, in the DFT code (36 atoms): 166 s on 16 vCPUs (Intel Xeon).", "RPBE search for the perfect crystal's volume, in the DFT code (4 atoms): 6 s on 8 vCPUs (AMD EPYC).", "RPBE single points on r²SCAN's structures, in the DFT code (36 atoms): 360 s on 16 vCPUs (Intel Xeon).", "LDA search for the perfect crystal's volume, in the DFT code (4 atoms): 5 s on 8 vCPUs (AMD EPYC).", "LDA single points on r²SCAN's structures, in the DFT code (36 atoms): 126 s on 16 vCPUs (AMD EPYC)."]}